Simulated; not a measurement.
{"formula": "RbBaAs3", "space_group": "C2/m", "property": "band gap", "method": {"name": "HSE06, without phonons or spin–orbit coupling, but for the values that name the coupling", "program": "our DFT code", "known_error": "In our tests on 27 semiconductors to which it gave under 1 eV, HSE06 missed the measured gap by 0.2 eV on average."}, "notes": ["HSE06's band edges were sought on its k-mesh, at points where the ground state's bands lie at or near their edges, and where its own levels pointed to a narrower gap. So a place that symmetry doesn't fix is usually taken from those bands, and is only rough.", "Coordinates of k are in the reciprocal axes of the conventional cell."], "structure": {"cell": {"a": 9.576, "b": 8.686, "c": 9.191, "beta": 120.07}, "sites": [["Rb", "4g", 0, 0.2388, 0], ["Ba", "4i", 0.2599, 0, 0.4873], ["As", "4i", 0.1925, 0, 0.7998], ["As", "8j", 0.0437, 0.2361, 0.6524]], "relaxed_in": "r²SCAN+rVV10", "starting_structure": "a guess, made by putting other elements into another crystal's structure, and relaxing or resizing it with learned potentials"}, "values": {"band_gap_eV": 0.97, "gap_type": "indirect", "valence_top_at": "near k = (0, 0.67, 0.5)", "conduction_bottom_at": "near k = (0.07, 0, −0.16)", "least_direct_gap_eV": 1.0, "least_direct_gap_at": "near k = (0, 0.74, 0.5)", "band_gap_with_spin_orbit_eV": 0.97}, "ground_state": {"method": "r²SCAN+rVV10", "program": "our DFT code", "energy_above_hull_meV_per_atom": 29, "band_gap_eV": 0.59, "magnetic_order": "none"}, "repeats": [{"of": "relaxation and ground state", "report": ["VASP relaxed RbBaAs₃ again in r²SCAN+rVV10, from our DFT code's structure but with its own starting spins, with VASP's own PAW files and energies of the elements. Our DFT code's values are in brackets.", "It has space group C2/m, with a = 9.578 Å (9.576 Å), b = 8.688 Å (8.686 Å), c = 9.195 Å (9.191 Å), β = 119.99° (120.07°), and no atom shifted by more than 0.003 Å within the cell.", "Formation energy: −0.814 eV per atom (−0.817).", "Volume: 33.13 Å³ per atom (33.08).", "Gap in HSE06: 0.96 eV (0.97).", "Gap in r²SCAN+rVV10: 0.58 eV (0.59).", "For the gap, VASP ran HSE06 on a coarse k-mesh. Its gap is corrected by the change in our DFT code's from that mesh to the ground state's, which is under 0.01 eV."], "run_times": {"this_calculation": ["The learned potential PET-OMat, finite-difference Hessian to precondition DFT's relaxation (10 atoms): 11 s on 4 vCPUs (Intel Xeon).", "Our DFT code, HSE06 single point with band energies (10 atoms, 9 k-points, bands at 3 k-points): 11 s on 16 vCPUs (Intel Xeon)."]}}, {"of": "a study of the band edges with spin–orbit coupling", "report": ["VASP calculated the crystal again in r²SCAN with spin–orbit coupling, self-consistently and with no atom moved. VASP's levels were taken at the k-points of our DFT code's edges. The bands without the coupling are our DFT code's.", "Band gap with the coupling: 0.60 eV, indirect, from a point near k = (0, 0.67, 0.5) to a point near k = (0.8, 0.26, −0.52). At the valence edge's k-point the direct gap is only 46 meV wider. Here k is in the reciprocal axes of the conventional cell.", "Without the coupling, neither edge is a threefold level that lies clear of the other bands, so no split-off energy is given.", "The crystal has an inversion, which with time reversal keeps every level twofold, so no band's spins are split."]}], "notes_on_the_results": {"notes": ["Spin–orbit coupling doesn't change the gap in r²SCAN on this structure, and so is taken not to change HSE06's."]}, "run_times": {"this_property": ["Our DFT code, HSE06 single point with band energies (10 atoms, 45 k-points, bands at 12 k-points): 20 s on 16 vCPUs (AMD EPYC).", "Our DFT code, r²SCAN single point, 2 runs (10 atoms): 16 s (32 k-points) and 34 s (128 k-points) on 4 vCPUs (Intel Xeon).", "Our DFT code, r²SCAN single point with band energies, 2 runs (10 atoms, 64 k-points): 11 s (bands at 108 k-points) and 11 s (bands at 88 k-points) on 16 vCPUs (AMD EPYC).", "Our DFT code, r²SCAN single point with band energies (10 atoms, 64 k-points, bands at 17 k-points): 17 s on 4 vCPUs (Intel Xeon).", "Our DFT code, r²SCAN+SOC single point with band energies (10 atoms, 45 k-points, with a search for the band edges over many further k-points): 20 s on 16 vCPUs (Intel Xeon).", "Together these used 21 vCPU-minutes.", "Of these, the runs added for a study of the band edges with spin–orbit coupling (methods run: r²SCAN, r²SCAN+SOC) used 16 vCPU-minutes.", "A calculation may also rest on runs that weren't added for it."]}}